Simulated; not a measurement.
{"formula": "RbGdP2S6", "space_group": "P-1", "property": "Bader charges", "method": {"name": "r²SCAN+rVV10, with Bader's analysis of the density", "program": "our DFT code", "known_error": "In our tests on over 100 crystals, our DFT code's and VASP's mean charges of an element differed by 0.01 e in the median, and by about 0.3 e at most, in perchlorates, where our DFT code's match a calculation with all the electrons."}, "notes": ["Sites are numbered by element in the order of the structure's list, and are given only where an element's atoms differ by 0.05 e or more.", "A Bader charge is not an oxidation state: in a salt it's usually smaller, and in an alloy it also counts how the atoms share the space.", "Our own script averages the atoms' charges, and gives any maximum of the density on a bond between two like atoms of a non-metal or metalloid to those atoms.", "The remaining notes are on the crystal's structure and ground state.", "The gap in r²SCAN+rVV10 is typically 20 to 30% too narrow, by our tests.", "r²SCAN+rVV10 can choose the wrong magnetic order, or give one to a crystal that really has none."], "caution": "The crystal's structure or ground state is in some doubt; see the notes after the results.", "structure": {"cell": {"a": 7.207, "b": 7.301, "c": 9.216, "alpha": 93.41, "beta": 91.95, "gamma": 90.88}, "sites": [["Rb", "2i", 0.0205, 0.0836, 0.2514], ["Gd", "2i", 0.4763, 0.6161, 0.2539], ["P", "2i", 0.1489, 0.5235, 0.9683], ["P", "2i", 0.448, 0.8867, 0.5649], ["S", "2i", 0.1491, 0.4949, 0.7492], ["S", "2i", 0.2232, 0.7725, 0.058], ["S", "2i", 0.2207, 0.7807, 0.4526], ["S", "2i", 0.3188, 0.3326, 0.0525], ["S", "2i", 0.3546, 0.311, 0.4503], ["S", "2i", 0.4203, 0.0048, 0.7654]], "relaxed_in": "r²SCAN+rVV10", "starting_structure": "a guess, made by putting other elements into another crystal's structure, and relaxing or resizing it with learned potentials"}, "values": {"mean_charges_e": {"Rb": 0.83, "Gd": 1.97, "P": 1.36, "S": -0.92}, "charges_of_unlike_sites_e": {"S1": -0.91, "S2": -0.96, "S3": -0.9, "S4": -0.9, "S5": -0.92, "S6": -0.91}, "mean_basin_volumes_Å3": {"Rb": 26.0, "Gd": 17.2, "P": 10.8, "S": 29.5}}, "ground_state": {"method": "r²SCAN+rVV10", "program": "our DFT code", "energy_above_hull_meV_per_atom": 0, "magnetic_order": "ferromagnetic", "kind_of_order_is_decided_in_this_method": false}, "notes_on_the_results": {"notes": ["The remaining notes are on the crystal's structure and ground state.", "The magnetic order is undecided, since the lowest states are too close to rank with confidence."]}, "run_times": {"this_property": ["Our DFT code, r²SCAN+rVV10 single point with Bader charges (20 atoms, 80 k-points, spin-polarised): 2.4 min on 16 vCPUs (Intel Xeon)."]}}